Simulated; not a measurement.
{"material": "Immm K₂PtS₂(001) on Pnma GeS(001)", "family": "junctions of semiconductors and insulators", "design": {"substrate": "GeS", "film": "K2PtS2", "fit": 1}, "method": "One abrupt interface between two stoichiometric slabs in vacuum, at 0 K, with the film strained to the substrate. Indices are on the axes of each space group's standard setting. Each crystal was relaxed beforehand in r²SCAN+rVV10 in VASP. The learned potential PET-MAD ranked its faces and endings, and with D3 chose the arrangement, and but for magnetic metals and some other magnets set the film's thinning and inner displacements and each slab's far face, which DFT holds as they are. r²SCAN+rVV10 in our DFT code (PAW, 480 eV, dipole correction) relaxed up to 6 Å on each side of the interface, and the same atoms of each slab alone, for up to three pairs of endings. The values are those of the pair with the highest work of separation less the cost of its two cuts, which is the potential's less what the bare slabs gain in DFT. Band edges are those of the unstrained bulk crystals in HSE06, plus any spin–orbit shift from r²SCAN in VASP, lined up by the atoms' potentials in each slab's middle, and followed to the interface along any field there.", "check_against_measurements": {"summary": "The valence offsets were compared with published measurements on 103 pairs, whatever face was measured, and the conduction offsets on 40, many of them derived from measured gaps. They were 0.91 and 0.93 eV off (root mean square). Half of the valence offsets were within 0.38 eV, but 19 missed by over 1 eV, and the worst by 3.9 eV. Sorted afterwards, those with a face that is said to be made neutral by a partly filled plane, or with a warning of a field, did no better than predicting no change, and those with a gap of over 6 eV were about 1.2 eV off. The work and the dipole are unchecked. About a fifth of the library was added after this comparison: most of its magnets, ordered alloys and semimetals, every crystal of over 24 atoms, and those with Pr, Nd or a noble gas.", "properties": {"valence offset": {"bar": "missed, with a mean error in a change of 0.92 eV, against a bar of 0.35 and 1.76 for predicting no change", "least_change_taken_as_resolved": "0.95 eV"}, "conduction offset": {"bar": "missed, with a mean error in a change of 0.70 eV, against a bar of 0.35 and 1.42 for predicting no change", "least_change_taken_as_resolved": "0.95 eV"}}}, "known_limit": "Our DFT code often warns that a k-mesh, which is shifted off Γ, lacks the crystal's symmetry. For 107 bulk crystals with that warning, the HSE06 gaps were within 0.1 eV of VASP's. Its effect on the slabs is untested.", "warnings": ["Nothing tests how far the two crystals would react in time, or whether this interface could be grown. Other faces, endings or oxygen contents can give very different values."], "caution": "Some of these results are doubtful; see the notes after them.", "substrate": {"formula": "GeS", "space_group": "Pnma", "lattice_lengths_A": [10.519, 3.602, 4.409], "face": "(001)", "cells_in_the_ending": 1, "outer_planes_before_relaxing": "Ge, S₂ at 1.6 Å, Ge at 2.2 Å", "on_the_relaxed_bare_face": "each element's outermost atom lies at a depth of 0.0 Å for Ge and 1.2 Å for S", "hse06_gap_eV": 1.69, "r2scan_rvv10_gap_without_spin_orbit_coupling_eV": 1.3, "spin_orbit_coupling_included": true, "bare_ionisation_energy_eV": 5.12, "bare_electron_affinity_eV": 3.43}, "film": {"formula": "K2PtS2", "space_group": "Immm", "lattice_lengths_A": [3.61, 7.057, 9.307], "face": "(001)", "cells_in_the_ending": 1, "outer_planes_before_relaxing": "K, PtS₂ at 1.8 Å", "on_the_relaxed_bare_face": "each element's outermost atom lies at a depth of 0.0 Å for K, 1.5 Å for Pt and 1.5 Å for S", "note": "The lattice lengths are the unstrained crystal's, and the bare levels the strained film's.", "hse06_gap_eV": 2.4, "r2scan_rvv10_gap_without_spin_orbit_coupling_eV": 1.49, "spin_orbit_coupling_included": true, "bare_ionisation_energy_eV": 2.59, "bare_electron_affinity_eV": 0.19}, "fit": "3 cells of K₂PtS₂(001) on 2 of GeS(001), with [100] along [010], in 75.8 Å² and 155 atoms; the film is strained by −0.2% and −0.6% in the plane and +0.3% along its normal", "values": {"valence_offset_eV": 0.15, "conduction_offset_eV": 0.87, "work_of_separation_J_per_m2": 0.56, "shortest_distance_across_A": 2.58, "interface_dipole_eV": -2.37, "alignment": "staggered (type II), with the lower conduction edge in GeS and the higher valence edge in K₂PtS₂"}, "standard_errors": {}, "definitions": {"valence_offset_eV": "The film's valence edge less the substrate's.", "conduction_offset_eV": "The film's conduction edge less the substrate's.", "work_of_separation_J_per_m2": "The energy to part the interface into two relaxed slabs, with the film still strained.", "shortest_distance_across_A": "The shortest distance between an atom of the substrate and one of the film.", "interface_dipole_eV": "How far joining raises the film's levels against the substrate's, from where a common vacuum level puts them."}, "search": ["the learned potential PET-MAD, with D3's dispersion, relaxed 32 placings, and has a work of separation of 0.52 J/m² for this one", "GeS ends, before relaxing and in one cell of its face, in Ge, S₂ at 1.6 Å, Ge at 2.2 Å", "K₂PtS₂ ends, before relaxing and in one cell of its face, in K, PtS₂ at 1.8 Å"], "other_endings": [], "bonding": "shortest distance across 2.58 Å (Pt–Ge, the film's atom first); contacts within 1.17 times their covalent radii and 0.7 Å of both atoms' shortest: Pt–Ge 2.6 per nm² at 2.58–2.88 Å, K–S 7.9 per nm² at 3.10–3.47 Å, K–Ge 6.6 per nm² at 3.26–3.75 Å", "structure": {"cell_A": [[3.602, 0.0, 0.0], [0.0, 21.038, 0.0], [0.0, 0.0, 60.48]], "symbols": "Ge S S Ge Ge S S Ge Ge S S Ge Ge S S Ge Ge S S Ge Ge S S Ge Ge S S Ge Ge S S Ge Ge S S Ge Ge S S Ge Ge S S Ge Ge S S Ge Ge S S Ge Ge S S Ge Ge S S Ge Ge S S Ge Ge S S Ge Ge S S Ge Ge S S Ge Ge S S Ge K Pt S S K K Pt S S K K Pt S S K K Pt S S K K Pt S S K K Pt S S K K Pt S S K K Pt S S K K Pt S S K K Pt S S K K Pt S S K K Pt S S K K Pt S S K K Pt S S K K Pt S S K", "substrate_atoms": 80, "positions_from_the_learned_potential_A": [[2.71, 0.47, 7.36], [0.91, 1.48, 8.63], [2.7, 8.92, 8.64], [0.9, 3.92, 9.11], [0.9, 9.25, 10.23], [2.7, 3.63, 10.69], [0.9, 6.89, 10.82], [2.71, 1.26, 11.42], [2.7, 6.58, 12.41], [0.91, 1.61, 13.01], [2.7, 8.92, 13.12], [0.9, 3.96, 13.67], [0.9, 9.22, 14.71], [2.7, 3.66, 15.26], [0.9, 6.85, 15.32], [2.7, 1.3, 15.87], [2.7, 6.56, 16.92], [0.9, 1.59, 17.47], [2.7, 8.92, 17.53], [0.9, 3.96, 18.08], [0.9, 9.22, 19.12], [2.7, 3.66, 19.67], [0.9, 6.85, 19.73], [2.7, 1.3, 20.28], [2.7, 6.56, 21.33], [0.9, 1.59, 21.87], [2.7, 8.92, 21.94], [0.9, 3.96, 22.48], [0.9, 9.22, 23.53], [2.7, 3.65, 24.06], [0.9, 6.93, 24.36], [2.7, 1.27, 24.65], [2.71, 6.61, 25.97], [0.9, 1.54, 26.22], [2.7, 9.01, 26.74], [0.9, 3.91, 26.83], [0.9, 9.42, 28.27], [2.7, 3.51, 28.29], [0.89, 7.24, 29.21], [2.7, 6.62, 30.72], [2.71, 10.99, 7.36], [0.91, 12.0, 8.63], [2.7, 19.44, 8.64], [0.9, 14.44, 9.11], [0.9, 19.77, 10.23], [2.7, 14.15, 10.69], [0.9, 17.41, 10.82], [2.71, 11.78, 11.42], [2.7, 17.1, 12.41], [0.91, 12.13, 13.01], [2.7, 19.44, 13.12], [0.9, 14.48, 13.67], [0.9, 19.74, 14.71], [2.7, 14.18, 15.26], [0.9, 17.37, 15.32], [2.7, 11.82, 15.87], [2.7, 17.08, 16.92], [0.9, 12.11, 17.47], [2.7, 19.44, 17.53], [0.9, 14.48, 18.08], [0.9, 19.74, 19.12], [2.7, 14.18, 19.67], [0.9, 17.37, 19.73], [2.7, 11.82, 20.28], [2.7, 17.08, 21.33], [0.9, 12.11, 21.87], [2.7, 19.44, 21.94], [0.9, 14.48, 22.48], [0.9, 19.74, 23.53], [2.7, 14.17, 24.08], [0.9, 17.36, 24.22], [2.7, 11.82, 24.74], [2.7, 17.0, 25.8], [0.9, 12.14, 26.33], [2.69, 19.36, 26.48], [0.89, 14.47, 26.94], [0.89, 19.65, 28.02], [2.69, 14.05, 28.5], [0.89, 17.31, 28.89], [2.69, 16.01, 30.0], [2.68, 4.83, 53.12], [2.68, 8.34, 51.59], [0.88, 6.81, 51.58], [0.88, 2.85, 51.58], [2.68, 4.83, 49.7], [0.88, 8.33, 48.7], [0.88, 4.83, 46.88], [2.68, 3.3, 46.87], [2.68, 6.36, 46.88], [0.88, 8.33, 45.08], [2.68, 4.83, 44.01], [2.68, 8.33, 42.21], [0.88, 6.8, 42.21], [0.88, 2.85, 42.21], [2.68, 4.83, 40.41], [0.88, 8.33, 39.34], [0.88, 4.83, 37.54], [2.68, 3.3, 37.54], [2.68, 6.36, 37.54], [0.89, 8.4, 35.75], [2.69, 4.89, 34.67], [2.69, 8.4, 32.65], [0.88, 6.9, 32.97], [0.89, 2.83, 33.41], [0.9, 3.57, 30.62], [2.68, 18.86, 53.12], [2.68, 1.32, 51.59], [0.88, 20.83, 51.58], [0.88, 16.88, 51.58], [2.68, 18.85, 49.7], [0.88, 1.32, 48.7], [0.88, 18.85, 46.88], [2.68, 17.32, 46.87], [2.68, 20.39, 46.88], [0.88, 1.32, 45.08], [2.68, 18.85, 44.01], [2.68, 1.32, 42.21], [0.88, 20.83, 42.21], [0.88, 16.88, 42.21], [2.68, 18.85, 40.41], [0.88, 1.32, 39.34], [0.88, 18.85, 37.54], [2.68, 17.32, 37.54], [2.68, 20.39, 37.54], [0.89, 1.26, 35.92], [2.68, 18.91, 34.67], [2.69, 1.35, 33.11], [0.89, 20.89, 32.9], [0.88, 16.96, 32.94], [2.7, 19.18, 31.07], [2.68, 11.85, 53.12], [2.68, 15.35, 51.59], [0.88, 13.82, 51.58], [0.88, 9.86, 51.58], [2.68, 11.84, 49.7], [0.88, 15.35, 48.7], [0.88, 11.84, 46.88], [2.68, 10.31, 46.87], [2.68, 13.37, 46.88], [0.88, 15.35, 45.08], [2.68, 11.84, 44.01], [2.68, 15.35, 42.21], [0.88, 13.81, 42.21], [0.88, 9.87, 42.21], [2.68, 11.84, 40.41], [0.88, 15.35, 39.34], [0.88, 11.84, 37.54], [2.68, 10.31, 37.54], [2.68, 13.37, 37.54], [0.88, 15.37, 35.66], [2.69, 11.95, 34.55], [2.68, 15.43, 32.65], [0.88, 13.88, 32.66], [0.89, 9.94, 32.64], [2.7, 11.78, 30.71]], "relaxed_positions_A": [[2.71, 0.47, 7.36], [0.91, 1.48, 8.63], [2.7, 8.92, 8.64], [0.9, 3.92, 9.11], [0.9, 9.25, 10.23], [2.7, 3.63, 10.69], [0.9, 6.89, 10.82], [2.71, 1.26, 11.42], [2.7, 6.58, 12.41], [0.91, 1.61, 13.01], [2.7, 8.92, 13.12], [0.9, 3.96, 13.67], [0.9, 9.22, 14.71], [2.7, 3.66, 15.26], [0.9, 6.85, 15.32], [2.7, 1.3, 15.87], [2.7, 6.56, 16.92], [0.9, 1.59, 17.47], [2.7, 8.92, 17.53], [0.9, 3.96, 18.08], [0.9, 9.22, 19.12], [2.7, 3.66, 19.67], [0.9, 6.85, 19.73], [2.7, 1.3, 20.28], [2.7, 6.56, 21.33], [0.9, 1.59, 21.87], [2.7, 8.92, 21.94], [0.9, 3.96, 22.48], [0.9, 9.22, 23.53], [2.7, 3.71, 24.09], [0.9, 6.94, 24.32], [2.7, 1.4, 24.86], [2.7, 6.66, 25.95], [0.9, 1.75, 26.45], [2.7, 9.04, 26.64], [0.9, 4.18, 27.08], [0.9, 9.32, 28.24], [2.7, 3.91, 28.61], [0.9, 7.1, 28.97], [2.7, 6.35, 30.48], [2.71, 10.99, 7.36], [0.91, 12.0, 8.63], [2.7, 19.44, 8.64], [0.9, 14.44, 9.11], [0.9, 19.77, 10.23], [2.7, 14.15, 10.69], [0.9, 17.41, 10.82], [2.71, 11.78, 11.42], [2.7, 17.1, 12.41], [0.91, 12.13, 13.01], [2.7, 19.44, 13.12], [0.9, 14.48, 13.67], [0.9, 19.74, 14.71], [2.7, 14.18, 15.26], [0.9, 17.37, 15.32], [2.7, 11.82, 15.87], [2.7, 17.08, 16.92], [0.9, 12.11, 17.47], [2.7, 19.44, 17.53], [0.9, 14.48, 18.08], [0.9, 19.74, 19.12], [2.7, 14.18, 19.67], [0.9, 17.37, 19.73], [2.7, 11.82, 20.28], [2.7, 17.08, 21.33], [0.9, 12.11, 21.87], [2.7, 19.44, 21.94], [0.9, 14.48, 22.48], [0.9, 19.74, 23.53], [2.7, 14.18, 24.07], [0.9, 17.36, 24.19], [2.7, 11.8, 24.68], [2.7, 16.98, 25.75], [0.9, 12.12, 26.26], [2.7, 19.39, 26.44], [0.9, 14.43, 26.86], [0.9, 19.56, 28.0], [2.7, 13.96, 28.42], [0.9, 17.28, 28.83], [2.7, 15.91, 29.91], [2.69, 4.9, 52.87], [2.69, 8.4, 51.33], [0.89, 6.87, 51.32], [0.89, 2.92, 51.32], [2.69, 4.9, 49.44], [0.89, 8.4, 48.44], [0.89, 4.9, 46.62], [2.69, 3.36, 46.62], [2.69, 6.43, 46.62], [0.89, 8.4, 44.82], [2.69, 4.9, 43.75], [2.69, 8.4, 41.95], [0.89, 6.87, 41.95], [0.89, 2.92, 41.95], [2.69, 4.89, 40.15], [0.89, 8.4, 39.08], [0.89, 4.9, 37.28], [2.69, 3.36, 37.28], [2.69, 6.43, 37.28], [0.89, 8.39, 35.49], [2.69, 4.85, 34.34], [2.69, 8.42, 32.49], [0.89, 6.91, 32.68], [0.89, 2.89, 32.77], [0.9, 1.74, 29.92], [2.69, 18.93, 52.87], [2.69, 1.39, 51.33], [0.89, 20.9, 51.32], [0.89, 16.94, 51.32], [2.69, 18.92, 49.44], [0.89, 1.39, 48.44], [0.89, 18.92, 46.62], [2.69, 17.39, 46.62], [2.69, 20.45, 46.62], [0.89, 1.39, 44.82], [2.69, 18.92, 43.75], [2.69, 1.39, 41.95], [0.89, 20.89, 41.95], [0.89, 16.95, 41.95], [2.69, 18.92, 40.15], [0.89, 1.39, 39.08], [0.89, 18.92, 37.28], [2.69, 17.39, 37.28], [2.69, 20.45, 37.28], [0.89, 1.4, 35.54], [2.69, 18.97, 34.49], [2.69, 1.36, 32.72], [0.89, 20.87, 32.65], [0.89, 16.94, 32.81], [2.69, 18.95, 31.06], [2.69, 11.91, 52.87], [2.69, 15.42, 51.33], [0.89, 13.89, 51.32], [0.89, 9.93, 51.32], [2.69, 11.91, 49.44], [0.89, 15.41, 48.44], [0.89, 11.91, 46.62], [2.69, 10.38, 46.62], [2.69, 13.44, 46.62], [0.89, 15.41, 44.82], [2.69, 11.91, 43.75], [2.69, 15.41, 41.95], [0.89, 13.88, 41.95], [0.89, 9.93, 41.95], [2.69, 11.91, 40.15], [0.89, 15.41, 39.08], [0.89, 11.91, 37.28], [2.69, 10.38, 37.28], [2.69, 13.44, 37.28], [0.89, 15.38, 35.48], [2.69, 11.94, 34.36], [2.69, 15.42, 32.44], [0.89, 13.86, 32.42], [0.89, 9.94, 32.5], [2.69, 11.7, 30.58]], "largest_force_eV_per_A": 0.047}, "notes_on_the_results": {"warnings": ["The joined cell has rearranged, moving an atom of K in K₂PtS₂ by 3.7 Å, and another search could end elsewhere."]}, "run_times": ["structure search with the learned potential PET-MAD and D3 (155 atoms): 272 s on 16 vCPUs (Intel Xeon).", "r²SCAN+rVV10 potentials and edges of a bulk crystal in our DFT code, 2 runs (5 to 8 atoms): 6 to 10 s each on 16 vCPUs (Intel Xeon).", "HSE06 band edges of a bulk crystal in our DFT code, 2 runs (5 to 8 atoms): 6 to 16 s each on 16 vCPUs (AMD EPYC, Intel Xeon).", "r²SCAN+rVV10 relaxation of a slab in our DFT code, 3 runs (75 to 155 atoms): 123 to 2,288 s each on 16 vCPUs (AMD EPYC, Intel Xeon).", "r²SCAN+rVV10 single point of a slab in our DFT code, 3 runs (75 to 155 atoms): 90 to 617 s each on 16 vCPUs (Intel Xeon)."]}